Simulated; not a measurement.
{"series": "Paramagnetic pairs with F on a site of C in 4H-SiC, at the charge 0", "what_changes": "its partner (a small v is a vacancy)", "about": "These values are gathered from the members' own records, and the series may have further members that aren't given here. A pair of members is compared in the methods that have both. The methods disagree on it if two put it in opposite orders, each by more than any stated margin, and it's otherwise too close to tell if one is within that margin. Signs are counted likewise. A percentage is null where the mean size is within the margin. Agreement between methods doesn't show that they're right.", "quantities": [{"quantity": "the principal hyperfine coupling of ¹³C, for the shell and along the axis where it's largest in HSE06, in MHz", "methods_and_checks": ["These are calculated by DFT in VASP, in HSE06, a dielectric-dependent PBE0, r²SCAN and PBEsol, all at HSE06's static structure, with no spin–orbit coupling. Even in the hybrids, a small isotropic part can be off by tens of per cent or more for that reason, as each record's tests on radicals show. Each cell has one k-point. For the same spin density a coupling goes as 1/S. Against measured couplings, HSE06's median error in size was 7% for nuclei other than transition-metal guests' own, which passed our check, and 39% for those, which missed it: d³ and d⁵ ions were too small, and the d⁷ and d⁸ ions of Co, Ni and Cu too large."], "members": [{"member": "Be_Si, S = 1/2", "note": "on the hexagonal site of Si and the quasi-cubic site of C; never the lowest charge", "HSE06": 20.1, "DD-PBE0": 20.2, "r²SCAN": 21.4, "PBEsol": 20.4}, {"member": "C_Si, S = 1/2", "note": "on the hexagonal site of Si and the quasi-cubic site of C", "HSE06": 237.0, "DD-PBE0": 217.0, "r²SCAN": 301.0, "PBEsol": 169.0}, {"member": "Ge_Si, S = 1/2", "note": "on the hexagonal site of Si and the quasi-cubic site of C. In PBEsol this coupling differs between the one k-point and a mesh by 17% of the larger.", "HSE06": 33.5, "DD-PBE0": 34.0, "r²SCAN": 34.4, "PBEsol": 36.2}, {"member": "Mg_Si, S = 1/2", "note": "on the hexagonal site of C and the quasi-cubic site of Si; never the lowest charge", "DD-PBE0": 21.2, "r²SCAN": 28.1, "PBEsol": 16.2}, {"member": "O_i, S = 1/2", "note": "on the quasi-cubic site of C; its spin is spread widely. In PBEsol this coupling differs between the one k-point and a mesh by 23% of the larger.", "HSE06": 17.6, "DD-PBE0": 17.6, "r²SCAN": 17.9, "PBEsol": 17.9}, {"member": "Si_C, S = 1/2", "note": "on the quasi-cubic site of C and the quasi-cubic site of C. In PBEsol this coupling differs between the one k-point and a mesh by 11% of the larger.", "HSE06": 51.0, "DD-PBE0": 49.2, "r²SCAN": 57.4, "PBEsol": 45.7}, {"member": "Ti_Si, S = 1/2", "note": "on the hexagonal site of Si and the quasi-cubic site of C; the PAW file's error in its metal's a is large", "HSE06": 32.4, "DD-PBE0": 32.9, "r²SCAN": 39.1, "PBEsol": 32.1}, {"member": "V_Si, S = 1", "note": "on the hexagonal site of Si and the quasi-cubic site of C", "HSE06": -15.2, "DD-PBE0": -14.1, "r²SCAN": -13.0, "PBEsol": -12.4}, {"member": "v_C, S = 1/2", "note": "on the quasi-cubic site of C and the quasi-cubic site of C. In PBEsol this coupling differs between the one k-point and a mesh by 25% of the larger.", "HSE06": 26.3, "DD-PBE0": 27.2, "r²SCAN": 27.2, "PBEsol": 29.8}, {"member": "v_Si, S = 1/2", "note": "on the hexagonal site of C and the quasi-cubic site of Si", "HSE06": 223.0, "DD-PBE0": 199.0, "r²SCAN": 255.0, "PBEsol": 157.0}]}, {"quantity": "the principal hyperfine coupling of ²⁹Si, for the shell and along the axis where it's largest in HSE06, in MHz", "methods_and_checks": ["These are calculated by DFT in VASP, in HSE06, a dielectric-dependent PBE0, r²SCAN and PBEsol, all at HSE06's static structure, with no spin–orbit coupling. Even in the hybrids, a small isotropic part can be off by tens of per cent or more for that reason, as each record's tests on radicals show. Each cell has one k-point. For the same spin density a coupling goes as 1/S. Against measured couplings, HSE06's median error in size was 7% for nuclei other than transition-metal guests' own, which passed our check, and 39% for those, which missed it: d³ and d⁵ ions were too small, and the d⁷ and d⁸ ions of Co, Ni and Cu too large."], "members": [{"member": "Be_Si, S = 1/2", "note": "on the hexagonal site of Si and the quasi-cubic site of C; never the lowest charge", "HSE06": -431.0, "DD-PBE0": -401.0, "r²SCAN": -489.0, "PBEsol": -334.0}, {"member": "C_Si, S = 1/2", "note": "on the hexagonal site of Si and the quasi-cubic site of C", "HSE06": -88.2, "DD-PBE0": -86.4, "r²SCAN": -95.9, "PBEsol": -80.9}, {"member": "Ge_Si, S = 1/2", "note": "on the hexagonal site of Si and the quasi-cubic site of C", "HSE06": -224.0, "DD-PBE0": -210.0, "r²SCAN": -253.0, "PBEsol": -179.0}, {"member": "Mg_Si, S = 1/2", "note": "on the hexagonal site of C and the quasi-cubic site of Si; never the lowest charge", "HSE06": -437.0, "DD-PBE0": -409.0, "r²SCAN": -489.0, "PBEsol": -347.0}, {"member": "O_i, S = 1/2", "note": "on the quasi-cubic site of C; its spin is spread widely. In PBEsol this coupling differs between the one k-point and a mesh by 17% of the larger.", "HSE06": -107.0, "DD-PBE0": -106.0, "r²SCAN": -108.0, "PBEsol": -101.0}, {"member": "Si_C, S = 1/2", "note": "on the quasi-cubic site of C and the quasi-cubic site of C", "HSE06": -530.0, "DD-PBE0": -497.0, "r²SCAN": -571.0, "PBEsol": -414.0}, {"member": "Ti_Si, S = 1/2", "note": "on the hexagonal site of Si and the quasi-cubic site of C; the PAW file's error in its metal's a is large", "HSE06": -82.2, "DD-PBE0": -94.5, "r²SCAN": -122.0, "PBEsol": -109.0}, {"member": "V_Si, S = 1", "note": "on the hexagonal site of Si and the quasi-cubic site of C", "HSE06": -19.8, "DD-PBE0": -20.8, "r²SCAN": -21.9}, {"member": "v_C, S = 1/2", "note": "on the quasi-cubic site of C and the quasi-cubic site of C", "HSE06": -434.0, "DD-PBE0": -406.0, "r²SCAN": -491.0, "PBEsol": -345.0}, {"member": "v_Si, S = 1/2", "note": "on the hexagonal site of C and the quasi-cubic site of Si. In PBEsol this coupling differs between the one k-point and a mesh by 16% of the larger.", "HSE06": 34.5, "DD-PBE0": 30.0, "r²SCAN": 32.5, "PBEsol": 22.2}]}]}